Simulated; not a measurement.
{"series": "Paramagnetic pairs with Si on a site of Hf in hafnon, HfSiO₄, at the charge +2", "what_changes": "its partner (a small v is a vacancy)", "about": "These values are gathered from the members' own records, and the series may have further members that aren't given here. A pair of members is compared in the methods that have both. The methods disagree on it if two put it in opposite orders, each by more than any stated margin, and it's otherwise too close to tell if one is within that margin. Signs are counted likewise. A percentage is null where the mean size is within the margin. Agreement between methods doesn't show that they're right.", "quantities": [{"quantity": "the principal hyperfine coupling of ¹⁷⁷Hf, for the shell and along the axis where it's largest in HSE06, in MHz", "methods_and_checks": ["These are calculated by DFT in VASP, in HSE06, a dielectric-dependent PBE0, r²SCAN and PBEsol, all at HSE06's static structure, with no spin–orbit coupling. Even in the hybrids, a small isotropic part can be off by tens of per cent or more for that reason, as each record's tests on radicals show. Each cell has one k-point. For the same spin density a coupling goes as 1/S. Against measured couplings, HSE06's median error in size was 7% for nuclei other than transition-metal guests' own, which passed our check, and 39% for those, which missed it: d³ and d⁵ ions were too small, and the d⁷ and d⁸ ions of Co, Ni and Cu too large."], "members": [{"member": "F_O, S = 1/2", "HSE06": -16.7, "DD-PBE0": -17.0, "r²SCAN": -15.2, "PBEsol": -11.3}, {"member": "H_i, S = 1/2", "HSE06": -17.3, "DD-PBE0": -17.6, "r²SCAN": -15.9, "PBEsol": -11.6}, {"member": "Si_Hf, S = 1", "HSE06": -8.7, "DD-PBE0": -8.78, "r²SCAN": -9.03, "PBEsol": -7.43}], "agreement": {"margin": 1.0, "all methods": {"on_each_member's_sign": {"agree": 3, "disagree": 0}, "on_each_pair's_order": {"agree": 2, "disagree": 0, "too_close_to_tell": 1}}, "DD-PBE0 against HSE06": {"on_each_member's_sign": {"agree": 3, "disagree": 0}, "on_each_pair's_order": {"agree": 2, "disagree": 0, "too_close_to_tell": 1}, "mean_difference": -0.227, "mean_absolute_difference_as_percent_of_the_mean_size": 1.6, "mean_absolute_difference_in_changes_between_members_as_percent_of_their_mean_size": 2.6}, "r²SCAN against HSE06": {"on_each_member's_sign": {"agree": 3, "disagree": 0}, "on_each_pair's_order": {"agree": 2, "disagree": 0, "too_close_to_tell": 1}, "mean_difference": 0.857, "mean_absolute_difference_as_percent_of_the_mean_size": 7.6, "mean_absolute_difference_in_changes_between_members_as_percent_of_their_mean_size": 21.3}, "PBEsol against HSE06": {"on_each_member's_sign": {"agree": 3, "disagree": 0}, "on_each_pair's_order": {"agree": 2, "disagree": 0, "too_close_to_tell": 1}, "mean_difference": 4.12, "mean_absolute_difference_as_percent_of_the_mean_size": 29.0, "mean_absolute_difference_in_changes_between_members_as_percent_of_their_mean_size": 51.5}}}, {"quantity": "the principal hyperfine coupling of ¹⁷O, for the shell and along the axis where it's largest in HSE06, in MHz", "methods_and_checks": ["These are calculated by DFT in VASP, in HSE06, a dielectric-dependent PBE0, r²SCAN and PBEsol, all at HSE06's static structure, with no spin–orbit coupling. Even in the hybrids, a small isotropic part can be off by tens of per cent or more for that reason, as each record's tests on radicals show. Each cell has one k-point. For the same spin density a coupling goes as 1/S. Against measured couplings, HSE06's median error in size was 7% for nuclei other than transition-metal guests' own, which passed our check, and 39% for those, which missed it: d³ and d⁵ ions were too small, and the d⁷ and d⁸ ions of Co, Ni and Cu too large."], "members": [{"member": "F_O, S = 1/2", "HSE06": -279.0, "DD-PBE0": -286.0, "r²SCAN": -274.0, "PBEsol": -175.0}, {"member": "H_i, S = 1/2", "HSE06": -281.0, "DD-PBE0": -288.0, "r²SCAN": -281.0, "PBEsol": -177.0}, {"member": "Si_Hf, S = 1", "HSE06": -154.0, "DD-PBE0": -157.0, "r²SCAN": -163.0, "PBEsol": -103.0}], "agreement": {"margin": 1.0, "all methods": {"on_each_member's_sign": {"agree": 3, "disagree": 0}, "on_each_pair's_order": {"agree": 3, "disagree": 0}}, "DD-PBE0 against HSE06": {"on_each_member's_sign": {"agree": 3, "disagree": 0}, "on_each_pair's_order": {"agree": 3, "disagree": 0}, "mean_difference": -5.67, "mean_absolute_difference_as_percent_of_the_mean_size": 2.4, "mean_absolute_difference_in_changes_between_members_as_percent_of_their_mean_size": 3.1}, "r²SCAN against HSE06": {"on_each_member's_sign": {"agree": 3, "disagree": 0}, "on_each_pair's_order": {"agree": 3, "disagree": 0}, "mean_difference": -1.33, "mean_absolute_difference_as_percent_of_the_mean_size": 2.0, "mean_absolute_difference_in_changes_between_members_as_percent_of_their_mean_size": 11.0}, "PBEsol against HSE06": {"on_each_member's_sign": {"agree": 3, "disagree": 0}, "on_each_pair's_order": {"agree": 3, "disagree": 0}, "mean_difference": 86.3, "mean_absolute_difference_as_percent_of_the_mean_size": 36.3, "mean_absolute_difference_in_changes_between_members_as_percent_of_their_mean_size": 41.7}}}, {"quantity": "the principal hyperfine coupling of ²⁹Si, for the shell and along the axis where it's largest in HSE06, in MHz", "methods_and_checks": ["These are calculated by DFT in VASP, in HSE06, a dielectric-dependent PBE0, r²SCAN and PBEsol, all at HSE06's static structure, with no spin–orbit coupling. Even in the hybrids, a small isotropic part can be off by tens of per cent or more for that reason, as each record's tests on radicals show. Each cell has one k-point. For the same spin density a coupling goes as 1/S. Against measured couplings, HSE06's median error in size was 7% for nuclei other than transition-metal guests' own, which passed our check, and 39% for those, which missed it: d³ and d⁵ ions were too small, and the d⁷ and d⁸ ions of Co, Ni and Cu too large."], "members": [{"member": "F_O, S = 1/2", "HSE06": 29.6, "DD-PBE0": 29.9, "r²SCAN": 29.9, "PBEsol": 24.2}, {"member": "H_i, S = 1/2", "HSE06": 28.4, "DD-PBE0": 28.7, "r²SCAN": 28.4, "PBEsol": 23.1}, {"member": "Si_Hf, S = 1", "HSE06": 17.3, "DD-PBE0": 17.3, "r²SCAN": 18.2, "PBEsol": 15.5}], "agreement": {"margin": 1.0, "all methods": {"on_each_member's_sign": {"agree": 3, "disagree": 0}, "on_each_pair's_order": {"agree": 3, "disagree": 0}}, "DD-PBE0 against HSE06": {"on_each_member's_sign": {"agree": 3, "disagree": 0}, "on_each_pair's_order": {"agree": 3, "disagree": 0}, "mean_difference": 0.2, "mean_absolute_difference_as_percent_of_the_mean_size": 0.8, "mean_absolute_difference_in_changes_between_members_as_percent_of_their_mean_size": 2.4}, "r²SCAN against HSE06": {"on_each_member's_sign": {"agree": 3, "disagree": 0}, "on_each_pair's_order": {"agree": 3, "disagree": 0}, "mean_difference": 0.4, "mean_absolute_difference_as_percent_of_the_mean_size": 1.6, "mean_absolute_difference_in_changes_between_members_as_percent_of_their_mean_size": 7.3}, "PBEsol against HSE06": {"on_each_member's_sign": {"agree": 3, "disagree": 0}, "on_each_pair's_order": {"agree": 3, "disagree": 0}, "mean_difference": -4.17, "mean_absolute_difference_as_percent_of_the_mean_size": 16.6, "mean_absolute_difference_in_changes_between_members_as_percent_of_their_mean_size": 29.3}}}]}